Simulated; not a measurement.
{"subject": "Diffusion of the Sc interstitial along the Σ5 (310)[001] symmetric tilt boundary of Al3Sc (L12)", "series": ["Interstitials diffusing along the Σ5 (310)[001] symmetric tilt boundary of Al3Sc (L12), in which the moving element changes", "Diffusion of the Sc interstitial along grain boundaries of Al3Sc (L12), in which the boundary changes"], "method": "Plane-wave PAW r²SCAN, at a cutoff of 330 eV, with no spin–orbit coupling, zero-point energy, tunnelling or entropy. The periodic cell has 176 sites and one defect, 8.2 Å from its images. Its size is fixed, as are the atoms at its second boundary, 14.6 Å away. The perfect crystal's cell has 108 sites, and meshes that are about as dense. A learned potential proposed the defect's forms and the hops between them, some of several atoms at once, within about 4.5 Å of the boundary. An optimiser of ours then relaxed on r²SCAN's forces the forms that might be lowest, and the forms and saddles of the lowest routes, aiming at 0.03 eV/Å, on 4 k-points and with a Gaussian smearing of 0.25 eV. Those runs had no spin. Hops in which atoms pass from site to site in a ring round the cell, or that take an antisite about half its width from the rest of the defect, were left out. Each relaxed hop was traced from end to end, in steps that move no atom by more than about 1 Å, so a short one may have no points but its ends and its top. No frequencies were calculated. Each energy is a single point on 19 k-points, with a search for lower electronic states, extrapolated from a smearing of 0.15 eV. There the program solves a few k-points and interpolates to the rest, and the search's trials take a coarser mesh. The other methods are such single points on r²SCAN's deciding structures, on 19 k-points, scaled to their own volume of Al3Sc: PBEsol (300 eV, lengths × 0.9961) and RPBE (300 eV, lengths × 1.0128). Lengths, charges and moments are r²SCAN's. A route is a chain of hops that carries the defect on without end, at least partly along the named direction, and its migration barrier is its highest point over that defect's lowest form. Forms with Sc on the other element's site, beside an extra atom of that, were sought too, and a barrier counts from one if it's lowest. Hops to them weren't sought systematically, though any that turned up count, and that atom wasn't followed away. The clean boundary has the crystal's composition, and a strongly bound defect may mean that a real one doesn't. Each migration barrier counts from the lowest state in its own cell, so where the boundary binds the mover it can have a higher one than the crystal and still carry more.", "known_errors": "In random cases without a gap, a second search, twice as hard and on another potential, changed the easiest direction's value by 0.03 eV on average (2% of the mean value), and by over 0.1 eV in 4 of 32, and the other direction's by 0.02 eV on average (1% of the mean value), and by over 0.1 eV in 3 of 32. In tests, mostly of metals' grain boundaries, a new search in a cell of about twice the area changed the easiest direction's value by 0.15 eV on average (8% of the mean value), and by over 0.1 eV in 7 of 12, and the other direction's by 0.13 eV on average (6% of the mean value), and by over 0.1 eV in 3 of 11. One ordered boundary or interface at 0 K isn't a real one, which is more disordered and has many routes.", "lab_check": "Too few measurements could be compared to pass or fail our migration barriers in conducting compounds. The mean error of r²SCAN was 1.56 eV for 3 loosely measured activation energies of guests in films of TiN (205% of their size, with all of ours too high). Such measurements disagree widely, and a film may have open gaps between its grains.", "clean_boundary": {"method": "r²SCAN", "crystal": "L12", "sigma": 5, "disorientation_deg": 36.87, "energy_J_m2": 0.948, "excess_volume_A": 0.36, "work_of_separation_J_m2": 2.34, "roomiest_hole_radius_A": 2.33, "roomiest_hole_radius_in_the_bulk_A": 2.04, "repeat_in_coincidence_cells": 1, "found_by": "A search of 14,203 trials on interatomic potentials, ranked by the learned PET-MAD, varied the grains' slide, the boundary's number of atoms and its repeat, at the crystal's composition. r²SCAN relaxed the lowest candidates, and this is the lowest of those that ended soundly, or the simplest that ties with it."}, "doubts": ["Some of these results are doubtful; see the notes after them."], "in_the_perfect_crystal": [{"defect": "the Sc interstitial", "searched": {"PET-MAD": {"starts": 156, "forms": 12, "paths": 297}, "r²SCAN": {"forms": 9, "paths": 2, "further_tops_looked_at": 6}}, "forms": [{"form": "A", "antisites": ["Sc on Al"], "atoms_between_sites": ["Al", "Al"], "Sc_atom_farthest_off_a_site": {"neighbours_A": {"Al": [2.83, 2.94, 2.94, 2.95, 2.95, 2.96, 2.96, 2.96, 2.97], "Sc": [3.01, 3.01, 3.02, 3.02]}, "next_atom_beyond_those_A": 4.12, "Voronoi_volume_A3": 17.9, "from_the_nearest_Sc_site_A": 2.89}, "host_atoms_well_off_their_sites": 2, "over_the_lowest_form_eV": {"r²SCAN": 0.0}}, {"form": "B", "antisites": ["Sc on Al"], "atoms_between_sites": ["Al"], "Sc_atom_farthest_off_a_site": {"neighbours_A": {"Al": [2.92, 2.92, 2.92, 2.92, 2.92, 2.92, 2.92, 2.92], "Sc": [3.0, 3.01, 3.01, 3.01]}, "next_atom_beyond_those_A": 3.55, "Voronoi_volume_A3": 18.0, "from_the_nearest_Sc_site_A": 2.89}, "host_atoms_well_off_their_sites": 2, "over_the_lowest_form_eV": {"r²SCAN": 0.12}}, {"form": "C", "atoms_between_sites": ["Sc"], "Sc_atom_farthest_off_a_site": {"neighbours_A": {"Al": [2.58, 2.58, 2.58, 2.58, 2.59, 2.59]}, "next_atom_beyond_those_A": 3.45, "Voronoi_volume_A3": 16.3, "from_the_nearest_Sc_site_A": 3.54}, "host_atoms_well_off_their_sites": 1, "over_the_lowest_form_eV": {"r²SCAN": 0.26}}, {"form": "D", "antisites": ["Sc on Al"], "atoms_between_sites": ["Al", "Al"], "Sc_atom_farthest_off_a_site": {"neighbours_A": {"Al": [2.89, 2.89, 2.9, 2.9, 2.9, 2.9, 2.92, 2.93], "Sc": [2.97, 2.97, 2.98, 2.98]}, "next_atom_beyond_those_A": 3.98, "Voronoi_volume_A3": 17.7, "from_the_nearest_Sc_site_A": 2.89}, "host_atoms_well_off_their_sites": 1, "over_the_lowest_form_eV": {"r²SCAN": 0.41}}, {"form": "E", "antisites": ["Sc on Al"], "atoms_between_sites": ["Al", "Al"], "Sc_atom_farthest_off_a_site": {"neighbours_A": {"Al": [2.87, 2.87, 2.88, 2.88, 2.91, 2.91, 2.91, 2.91], "Sc": [2.97, 2.97, 3.0, 3.09]}, "next_atom_beyond_those_A": 4.05, "Voronoi_volume_A3": 17.7, "from_the_nearest_Sc_site_A": 2.87}, "host_atoms_well_off_their_sites": 1, "over_the_lowest_form_eV": {"r²SCAN": 0.45}}, {"form": "F", "antisites": ["Sc on Al"], "atoms_between_sites": ["Al", "Al"], "Sc_atom_farthest_off_a_site": {"neighbours_A": {"Al": [2.83, 2.83, 2.88, 2.88, 2.91, 2.91, 2.91, 2.91], "Sc": [2.94, 2.94, 3.01, 3.02]}, "next_atom_beyond_those_A": 3.96, "Voronoi_volume_A3": 17.5, "from_the_nearest_Sc_site_A": 2.85}, "host_atoms_well_off_their_sites": 1, "over_the_lowest_form_eV": {"r²SCAN": 0.46}}, {"form": "G", "antisites": ["Sc on Al"], "atoms_between_sites": ["Al", "Al"], "Sc_atom_farthest_off_a_site": {"neighbours_A": {"Al": [2.8, 2.86, 2.87, 2.88, 2.89, 2.91, 2.92, 2.96], "Sc": [2.95, 2.96, 3.0, 3.07]}, "next_atom_beyond_those_A": 4.02, "Voronoi_volume_A3": 17.6, "from_the_nearest_Sc_site_A": 2.86}, "host_atoms_well_off_their_sites": 2, "over_the_lowest_form_eV": {"r²SCAN": 0.47}}, {"form": "H", "antisites": ["Sc on Al"], "atoms_between_sites": ["Al", "Al"], "Sc_atom_farthest_off_a_site": {"neighbours_A": {"Al": [2.87, 2.87, 2.9, 2.9, 2.91, 2.91, 2.91, 2.91], "Sc": [2.97, 2.97, 2.97, 2.98]}, "next_atom_beyond_those_A": 4.04, "Voronoi_volume_A3": 17.6, "from_the_nearest_Sc_site_A": 2.88}, "host_atoms_well_off_their_sites": 2, "over_the_lowest_form_eV": {"r²SCAN": 0.49}}], "main_hops": [{"hop": 1, "between_forms": ["A", "F"], "atoms_that_move_A": [["Al", 1.93], ["Al", 1.92], ["Al", 1.17], ["Al", 1.14]], "Al_at_the_top": {"neighbours_A": {"Al": [2.41, 2.45, 2.49, 2.49, 2.8], "Sc": [2.63, 2.93, 2.93]}, "next_atom_beyond_those_A": 3.27, "Voronoi_volume_A3": 14.9}, "top_over_its_two_ends_eV": {"r²SCAN": [0.66, 0.2]}, "top_over_the_lowest_form_eV": {"r²SCAN": 0.66}}, {"hop": 2, "between_forms": ["A", "C"], "atoms_that_move_A": [["Al", 2.39], ["Sc", 2.14], ["Al", 1.23]], "Al_at_the_top": {"neighbours_A": {"Al": [2.5, 2.5, 2.51, 2.51, 2.57], "Sc": [2.76]}, "next_atom_beyond_those_A": 3.42, "Voronoi_volume_A3": 16.1}, "top_over_its_two_ends_eV": {"r²SCAN": [0.8, 0.54]}, "top_over_the_lowest_form_eV": {"r²SCAN": 0.8}}], "lowest_route_in_any_direction": {"hops_in_a_repeat": 4, "repeat_A": 4.09, "highest_hop": 2, "migration_barrier_eV": {"r²SCAN": 0.8, "PBEsol": 0.82, "RPBE": 0.79}}}], "at_the_boundary": [{"defect": "the Sc interstitial", "searched": {"PET-MAD": {"starts": 264, "forms": 60, "paths": 1835}, "r²SCAN": {"forms": 22, "paths": 10, "further_tops_looked_at": 30}}, "forms": [{"form": "A", "antisites": ["Al on Sc", "Sc on Al", "Sc on Al"], "atoms_between_sites": ["Al", "Al", "Al", "Al", "Sc"], "Sc_atom_farthest_off_a_site": {"height_A": 0.89, "neighbours_A": {"Al": [2.78, 2.79, 2.81, 2.83, 2.88, 2.93, 2.97, 2.98, 3.12, 3.15], "Sc": [3.27]}, "next_atom_beyond_those_A": 3.54, "Voronoi_volume_A3": 19.1, "from_the_nearest_Sc_site_A": 2.8}, "host_atoms_well_off_their_sites": 6, "over_the_lowest_form_eV": {"r²SCAN": 0.0}}, {"form": "B", "antisites": ["Sc on Al"], "atoms_between_sites": ["Al", "Al"], "Sc_atom_farthest_off_a_site": {"height_A": 1.07, "neighbours_A": {"Al": [2.75, 2.75, 2.82, 2.83, 2.92, 2.96, 2.99, 3.03, 3.31], "Sc": [3.17, 3.18, 3.27]}, "next_atom_beyond_those_A": 3.86, "Voronoi_volume_A3": 19.1, "from_the_nearest_Sc_site_A": 2.97}, "host_atoms_well_off_their_sites": 2, "over_the_lowest_form_eV": {"r²SCAN": 0.1}}, {"form": "C", "antisites": ["Sc on Al"], "atoms_between_sites": ["Al"], "Sc_atom_farthest_off_a_site": {"height_A": 0.97, "neighbours_A": {"Al": [2.7, 2.71, 2.75, 2.77, 2.77, 2.78, 2.83, 2.84, 2.91], "Sc": [3.17, 3.27]}, "next_atom_beyond_those_A": 3.82, "Voronoi_volume_A3": 17.2, "from_the_nearest_Sc_site_A": 3.04}, "host_atoms_well_off_their_sites": 2, "over_the_lowest_form_eV": {"r²SCAN": 0.13}}, {"form": "D", "antisites": ["Sc on Al"], "atoms_between_sites": ["Al", "Al"], "Sc_atom_farthest_off_a_site": {"height_A": 0.89, "neighbours_A": {"Al": [2.72, 2.72, 2.74, 2.76, 2.76, 2.77, 2.84, 2.86], "Sc": [3.13, 3.16]}, "next_atom_beyond_those_A": 3.88, "Voronoi_volume_A3": 17.8, "from_the_nearest_Sc_site_A": 3.08}, "host_atoms_well_off_their_sites": 2, "over_the_lowest_form_eV": {"r²SCAN": 0.18}}, {"form": "E", "antisites": ["Sc on Al"], "atoms_between_sites": ["Al"], "Sc_atom_farthest_off_a_site": {"height_A": 1.01, "neighbours_A": {"Al": [2.75, 2.76, 2.81, 2.81, 2.88, 3.0, 3.01, 3.09, 3.27], "Sc": [3.12, 3.13, 3.24]}, "next_atom_beyond_those_A": 3.8, "Voronoi_volume_A3": 19.0, "from_the_nearest_Sc_site_A": 3.03}, "host_atoms_well_off_their_sites": 2, "over_the_lowest_form_eV": {"r²SCAN": 0.18}}, {"form": "F", "antisites": ["Sc on Al"], "atoms_between_sites": ["Al", "Al", "Al", "Sc"], "Sc_atom_farthest_off_a_site": {"height_A": 0.89, "neighbours_A": {"Al": [2.72, 2.8, 2.82, 2.83, 2.83, 2.89, 2.89, 3.07, 3.12, 3.18], "Sc": [3.21, 3.23]}, "next_atom_beyond_those_A": 3.82, "Voronoi_volume_A3": 18.6, "from_the_nearest_Sc_site_A": 2.72}, "host_atoms_well_off_their_sites": 4, "over_the_lowest_form_eV": {"r²SCAN": 0.22}}, {"form": "G", "atoms_between_sites": ["Al", "Al", "Al", "Sc"], "Sc_atom_farthest_off_a_site": {"height_A": 0.28, "neighbours_A": {"Al": [2.71, 2.75, 2.8, 2.8, 2.96, 2.96, 2.97, 2.97], "Sc": [2.89, 3.06]}, "next_atom_beyond_those_A": 3.65, "Voronoi_volume_A3": 18.4, "from_the_nearest_Sc_site_A": 2.57, "moment_muB": 0.2}, "host_atoms_well_off_their_sites": 1, "over_the_lowest_form_eV": {"r²SCAN": 0.35}}, {"form": "H", "antisites": ["Sc on Al"], "atoms_between_sites": ["Al", "Al"], "Sc_atom_farthest_off_a_site": {"height_A": 2.55, "neighbours_A": {"Al": [2.79, 2.8, 2.81, 2.83, 2.91, 2.91, 2.92, 2.93, 2.95], "Sc": [3.02, 3.03, 3.21]}, "next_atom_beyond_those_A": 3.69, "Voronoi_volume_A3": 17.6, "from_the_nearest_Sc_site_A": 2.95}, "host_atoms_well_off_their_sites": 2, "over_the_lowest_form_eV": {"r²SCAN": 0.5}}, {"form": "I", "antisites": ["Sc on Al"], "atoms_between_sites": ["Al"], "Sc_atom_farthest_off_a_site": {"height_A": 1.36, "neighbours_A": {"Al": [2.68, 2.75, 2.75, 2.84, 2.85, 2.85, 3.13, 3.37, 3.38], "Sc": [2.99, 3.0, 3.09]}, "next_atom_beyond_those_A": 3.56, "Voronoi_volume_A3": 18.0, "from_the_nearest_Sc_site_A": 2.91}, "host_atoms_well_off_their_sites": 2, "over_the_lowest_form_eV": {"r²SCAN": 1.17}}, {"form": "J", "atoms_between_sites": ["Sc"], "Sc_atom_farthest_off_a_site": {"height_A": 0.36, "neighbours_A": {"Al": [2.58, 2.59, 2.67, 2.67, 2.69, 2.69, 2.77, 2.77, 2.98], "Sc": [2.61]}, "next_atom_beyond_those_A": 3.48, "Voronoi_volume_A3": 14.7, "from_the_nearest_Sc_site_A": 2.31}, "host_atoms_well_off_their_sites": 1, "over_the_lowest_form_eV": {"r²SCAN": 1.3}}, {"form": "K", "antisites": ["Sc on Al"], "atoms_between_sites": ["Al"], "Sc_atom_farthest_off_a_site": {"height_A": 0.42, "neighbours_A": {"Al": [2.74, 2.81, 2.84, 2.84, 2.84, 2.85, 2.93, 2.97], "Sc": [2.98, 3.02, 3.08]}, "next_atom_beyond_those_A": 3.78, "Voronoi_volume_A3": 18.2, "from_the_nearest_Sc_site_A": 2.83}, "host_atoms_well_off_their_sites": 2, "over_the_lowest_form_eV": {"r²SCAN": 1.73}}, {"form": "L", "atoms_between_sites": ["Al", "Al", "Al", "Al", "Sc"], "Sc_atom_farthest_off_a_site": {"height_A": 0.3, "neighbours_A": {"Al": [2.73, 2.73, 2.8, 2.81, 2.94, 2.96, 3.01, 3.01], "Sc": [2.97, 3.1]}, "next_atom_beyond_those_A": 3.67, "Voronoi_volume_A3": 18.8, "from_the_nearest_Sc_site_A": 2.46}, "host_atoms_well_off_their_sites": 2, "over_the_lowest_form_eV": {"r²SCAN": 2.45}}, {"form": "M", "atoms_between_sites": ["Al", "Al", "Al", "Sc"], "Sc_atom_farthest_off_a_site": {"height_A": 0.34, "neighbours_A": {"Al": [2.71, 2.84, 2.85, 2.89, 2.95, 3.0, 3.14, 3.35, 3.43], "Sc": [3.27, 3.29]}, "next_atom_beyond_those_A": 3.52, "Voronoi_volume_A3": 21.6, "from_the_nearest_Sc_site_A": 3.19}, "host_atoms_well_off_their_sites": 3, "over_the_lowest_form_eV": {"r²SCAN": 2.78}}], "main_hops": [{"hop": 1, "between_forms": ["C", "C"], "atoms_that_move_A": [["Al", 2.35], ["Al", 2.35]], "Al_at_the_top": {"height_A": 1.26, "neighbours_A": {"Al": [2.47, 2.63, 2.67, 2.83, 3.09, 3.15], "Sc": [2.66, 2.66, 2.73]}, "next_atom_beyond_those_A": 3.45, "Voronoi_volume_A3": 16.6}, "top_over_its_two_ends_eV": {"r²SCAN": [1.09, 1.09]}, "top_over_the_lowest_form_eV": {"r²SCAN": 1.22}}, {"hop": 2, "between_forms": ["C", "J"], "atoms_that_move_A": [["Al", 2.5], ["Sc", 2.47]], "Al_at_the_top": {"height_A": 0.09, "neighbours_A": {"Al": [2.48, 2.51, 2.62, 2.71, 2.72, 2.92], "Sc": [2.63, 3.06]}, "next_atom_beyond_those_A": 3.29, "Voronoi_volume_A3": 16.6}, "top_over_its_two_ends_eV": {"r²SCAN": [1.71, 0.54]}, "top_over_the_lowest_form_eV": {"r²SCAN": 1.84}}, {"hop": 3, "between_forms": ["L", "G"], "atoms_that_move_A": [["Al", 2.64], ["Al", 2.59]], "Al_at_the_top": {"height_A": 0.49, "neighbours_A": {"Al": [2.52, 2.56, 2.65, 2.8, 2.8, 3.05]}, "next_atom_beyond_those_A": 3.32, "Voronoi_volume_A3": 20.3}, "top_over_its_two_ends_eV": {"r²SCAN": [0.24, 2.34]}, "top_over_the_lowest_form_eV": {"r²SCAN": 2.69}}, {"hop": 4, "between_forms": ["E", "M"], "atoms_that_move_A": [["Al", 2.69], ["Al", 2.01], ["Al", 1.78], ["Al", 1.54], ["Sc", 0.88]], "Al_at_the_top": {"height_A": 0.66, "neighbours_A": {"Al": [2.44, 2.53, 2.53, 2.6, 2.62, 2.69, 2.73], "Sc": [2.72]}, "next_atom_beyond_those_A": 3.2, "Voronoi_volume_A3": 15.4}, "top_over_its_two_ends_eV": {"r²SCAN": [2.61, 0.02]}, "top_over_the_lowest_form_eV": {"r²SCAN": 2.8}}, {"hop": 5, "between_forms": ["K", "M"], "atoms_that_move_A": [["Sc", 1.93], ["Al", 1.71], ["Al", 0.9]], "Sc_at_the_top": {"height_A": 0.14, "neighbours_A": {"Al": [2.67, 2.8, 2.81, 2.89, 3.13, 3.15, 3.26, 3.3], "Sc": [3.02, 3.14]}, "next_atom_beyond_those_A": 3.5, "Voronoi_volume_A3": 21.4}, "top_over_its_two_ends_eV": {"r²SCAN": [1.19, 0.15]}, "top_over_the_lowest_form_eV": {"r²SCAN": 2.93}}, {"hop": 6, "between_forms": ["K", "L"], "atoms_that_move_A": [["Sc", 2.69], ["Sc", 2.39]], "Sc_at_the_top": {"height_A": 0.6, "neighbours_A": {"Al": [2.8, 2.8, 2.86, 2.89, 3.07, 3.1], "Sc": [3.0, 3.22, 3.29]}, "next_atom_beyond_those_A": 3.58, "Voronoi_volume_A3": 22.6}, "top_over_its_two_ends_eV": {"r²SCAN": [1.27, 0.55]}, "top_over_the_lowest_form_eV": {"r²SCAN": 3.0}}], "lowest_route_along_[001]": {"hops_in_a_repeat": 3, "repeat_A": {"[001]": 4.09, "[1-30]": 0.0}, "highest_hop": 2, "migration_barrier_eV": {"r²SCAN": 1.84, "PBEsol": 1.79, "RPBE": 1.86}}, "lowest_route_along_[1-30]": {"hops_in_a_repeat": 9, "repeat_A": {"[001]": 4.09, "[1-30]": 12.92}, "highest_hop": 6, "migration_barrier_eV": {"r²SCAN": 3.0, "PBEsol": 3.11, "RPBE": 2.88}}}], "result": {"in the perfect crystal": {"migration_barrier_eV": {"r²SCAN": 0.8, "PBEsol": 0.82, "RPBE": 0.79}}, "along [001]": {"migration_barrier_eV": {"r²SCAN": 1.84, "PBEsol": 1.79, "RPBE": 1.86}}, "along [1-30]": {"migration_barrier_eV": {"r²SCAN": 3.0, "PBEsol": 3.11, "RPBE": 2.88}}, "segregation_energy_eV_negative_if_bound": {"r²SCAN": -3.22, "PBEsol": -3.47, "RPBE": -3.1}, "easiest_top_over_the_lowest_state_in_the_perfect_crystal_eV": {"r²SCAN": -1.37, "PBEsol": -1.67, "RPBE": -1.24}, "easiest_direction_less_the_perfect_crystal_eV": {"r²SCAN": 1.04, "PBEsol": 0.98, "RPBE": 1.07}, "agreement": "The methods agree on the sign. In r²SCAN, PBEsol and RPBE the migration barrier is higher along the boundary. They span 0.09 eV, or 8% of the largest.", "with_the_segregation_energy_counted": {"about": "That difference plus the segregation energy is the change in the activation energy of the flux that this defect carries, while it's dilute and in equilibrium with the perfect crystal. A strongly bound one soon fills its sites, and then gains less. Another defect may carry more.", "easiest_direction_less_the_perfect_crystal_eV": {"r²SCAN": -2.17, "PBEsol": -2.49, "RPBE": -2.03}, "agreement": "The methods agree on the sign. In r²SCAN, PBEsol and RPBE that flux has a lower activation energy along the boundary. They span 0.46 eV, or 18% of the largest."}, "log10_rates": {"about": "The common logarithm of (kT/h) exp(−E/kT), per second, with that migration barrier as E. The prefactor is assumed, and entropies and correlation are left out, so it may be off by a few powers of ten. It's for a defect that is already there.", "at_100_C": {"easiest direction": {"r²SCAN": -12.0, "PBEsol": -11.3, "RPBE": -12.2, "spread": 0.9}, "perfect crystal": {"r²SCAN": 2.1, "PBEsol": 1.8, "RPBE": 2.2, "spread": 0.4}}, "at_400_C": {"easiest direction": {"r²SCAN": -0.6, "PBEsol": -0.3, "RPBE": -0.8, "spread": 0.5}, "perfect crystal": {"r²SCAN": 7.2, "PBEsol": 7.0, "RPBE": 7.2, "spread": 0.2}}}}, "structures": {"of": "the Sc interstitial, at the boundary, relaxed in r²SCAN", "cell_A": [[8.1732, 0.0, 0.0], [4.0866, 12.923, 0.0], [0.0, 0.0, 29.1493]], "boundary_at_z_A": 14.57, "symbols": "Al Al Al Al Al Al Al Al Al Al Al Al Al Al Al Al Al Al Sc Sc Sc Sc Sc Sc Al Al Al Al Al Al Al Al Al Al Al Al Al Al Al Al Al Al Al Al Al Al Al Al Al Al Al Al Al Al Al Al Al Al Al Al Al Al Al Al Al Al Al Al Al Al Al Al Al Al Al Al Al Al Al Al Al Al Al Al Al Al Al Al Al Al Al Al Al Al Al Al Al Al Al Al Al Al Al Al Al Al Al Al Al Al Al Al Al Al Al Al Al Al Al Al Al Al Al Al Al Al Al Al Al Al Al Al Al Al Al Al Al Al Sc Sc Sc Sc Sc Sc Sc Sc Sc Sc Sc Sc Sc Sc Sc Sc Sc Sc Sc Sc Sc Sc Sc Sc Sc Sc Sc Sc Sc Sc Sc Sc Sc Sc Sc Sc Sc Sc Sc", "lowest_form_A": [[3.06, 8.68, 0.65], [3.06, 2.18, 0.86], [1.02, 6.67, 1.2], [1.02, 0.28, 1.24], [3.06, 4.71, 1.86], [3.06, 8.88, 27.26], [3.06, 2.26, 27.37], [3.06, 12.73, 28.6], [3.06, 6.12, 28.77], [7.15, 8.68, 0.65], [7.15, 2.18, 0.86], [5.11, 6.67, 1.2], [5.11, 0.28, 1.24], [7.15, 4.71, 1.86], [7.15, 8.88, 27.26], [7.15, 2.26, 27.37], [7.15, 12.73, 28.6], [7.15, 6.12, 28.77], [3.06, 11.27, 1.95], [1.02, 10.69, 28.38], [1.02, 3.98, 28.72], [7.15, 11.27, 1.95], [5.11, 10.69, 28.38], [5.11, 3.98, 28.72], [1.02, 9.32, 2.41], [1.02, 2.94, 2.49], [3.07, 0.95, 3.24], [1.02, 11.95, 3.83], [1.02, 5.46, 3.83], [3.06, 9.99, 4.46], [1.02, 8.06, 5.1], [1.02, 1.62, 5.12], [3.06, 6.13, 5.78], [1.02, 10.68, 6.38], [1.02, 4.21, 6.44], [3.06, 2.28, 7.08], [1.02, 0.37, 7.7], [1.02, 6.8, 7.68], [3.06, 11.36, 8.29], [1.02, 9.4, 8.91], [1.02, 2.95, 9.06], [3.06, 7.46, 9.62], [1.02, 12.03, 10.25], [1.02, 5.56, 10.31], [3.06, 3.59, 11.05], [1.01, 1.65, 11.68], [1.04, 8.2, 11.53], [3.06, 12.63, 12.23], [1.0, 4.29, 12.81], [1.07, 10.74, 12.67], [1.02, 0.13, 14.08], [1.02, 7.14, 14.14], [1.14, 3.83, 15.35], [3.06, 9.04, 13.57], [3.07, 5.76, 15.41], [3.07, 12.49, 15.85], [1.68, 7.97, 16.57], [3.06, 3.43, 17.15], [3.07, 10.11, 17.32], [1.02, 11.9, 17.94], [3.06, 0.9, 18.52], [3.06, 7.29, 18.72], [1.01, 2.87, 19.11], [3.06, 4.78, 19.73], [3.06, 11.25, 19.85], [1.0, 6.72, 20.46], [3.06, 2.24, 21.06], [3.06, 8.68, 21.11], [1.02, 10.62, 21.74], [3.06, 12.59, 22.37], [3.07, 6.12, 22.36], [1.02, 1.62, 23.0], [3.06, 3.57, 23.66], [3.06, 10.01, 23.7], [1.02, 5.51, 24.36], [3.06, 0.98, 24.92], [3.07, 7.41, 24.97], [1.02, 9.45, 25.61], [3.06, 11.38, 26.25], [3.06, 4.84, 26.36], [1.02, 0.43, 26.91], [5.11, 9.33, 2.41], [5.11, 2.94, 2.49], [7.15, 0.95, 3.24], [5.11, 11.95, 3.82], [5.11, 5.46, 3.83], [7.15, 9.99, 4.46], [5.11, 8.06, 5.1], [5.11, 1.62, 5.12], [7.15, 6.13, 5.78], [5.11, 10.68, 6.38], [5.11, 4.21, 6.44], [7.15, 2.29, 7.08], [5.11, 0.37, 7.7], [5.11, 6.8, 7.69], [7.15, 11.36, 8.3], [5.11, 9.4, 8.91], [5.11, 2.95, 9.06], [7.15, 7.47, 9.61], [5.11, 12.03, 10.25], [5.11, 5.56, 10.31], [7.15, 3.59, 11.04], [5.12, 1.65, 11.68], [5.09, 8.19, 11.53], [7.15, 12.59, 12.26], [5.12, 4.29, 12.82], [5.06, 10.74, 12.67], [5.11, 0.13, 14.08], [5.11, 7.16, 14.13], [4.99, 3.82, 15.35], [7.15, 9.11, 13.44], [7.15, 5.27, 14.98], [7.15, 12.55, 15.86], [4.46, 7.97, 16.58], [7.15, 3.39, 17.05], [7.15, 10.19, 17.39], [5.11, 11.9, 17.94], [7.15, 0.89, 18.51], [7.15, 7.32, 18.67], [5.12, 2.87, 19.12], [7.15, 4.79, 19.76], [7.15, 11.27, 19.87], [5.13, 6.72, 20.46], [7.15, 2.24, 21.07], [7.15, 8.68, 21.11], [5.11, 10.62, 21.74], [7.15, 12.59, 22.37], [7.15, 6.12, 22.37], [5.11, 1.62, 23.0], [7.15, 3.57, 23.66], [7.15, 10.01, 23.69], [5.11, 5.51, 24.36], [7.15, 0.98, 24.92], [7.15, 7.41, 24.97], [5.11, 9.45, 25.61], [7.15, 11.38, 26.24], [7.15, 4.84, 26.36], [5.11, 0.43, 26.91], [3.06, 7.38, 3.2], [3.06, 3.56, 4.51], [3.06, 12.62, 5.75], [3.06, 8.74, 7.03], [3.06, 4.86, 8.39], [3.06, 1.03, 9.65], [3.06, 10.07, 10.74], [3.06, 6.27, 12.28], [3.06, 2.28, 13.76], [5.17, 10.42, 15.46], [1.02, 1.42, 16.64], [0.97, 5.46, 17.74], [1.01, 9.28, 19.13], [1.02, 0.31, 20.46], [1.02, 4.18, 21.74], [1.02, 8.06, 23.05], [1.02, 11.98, 24.28], [1.02, 2.93, 25.51], [1.02, 6.88, 26.96], [7.15, 7.38, 3.2], [7.15, 3.56, 4.51], [7.15, 12.62, 5.75], [7.15, 8.74, 7.02], [7.15, 4.86, 8.38], [7.15, 1.03, 9.63], [7.15, 10.07, 10.76], [7.15, 6.32, 12.24], [7.15, 2.35, 13.84], [7.15, 7.87, 15.96], [5.11, 1.42, 16.64], [5.16, 5.46, 17.74], [5.12, 9.28, 19.13], [5.11, 0.31, 20.46], [5.11, 4.18, 21.73], [5.11, 8.06, 23.05], [5.11, 11.98, 24.28], [5.11, 2.93, 25.51], [5.11, 6.88, 26.96], [0.96, 10.42, 15.46]], "top_of_the_easiest_route_A": [[3.06, 8.68, 0.65], [3.06, 2.18, 0.86], [1.02, 6.67, 1.2], [1.02, 0.28, 1.24], [3.06, 4.71, 1.86], [3.06, 8.88, 27.26], [3.06, 2.26, 27.37], [3.06, 12.73, 28.6], [3.06, 6.12, 28.77], [7.15, 8.68, 0.65], [7.15, 2.18, 0.86], [5.11, 6.67, 1.2], [5.11, 0.28, 1.24], [7.15, 4.71, 1.86], [7.15, 8.88, 27.26], [7.15, 2.26, 27.37], [7.15, 12.73, 28.6], [7.15, 6.12, 28.77], [3.06, 11.27, 1.95], [1.02, 10.69, 28.38], [1.02, 3.98, 28.72], [7.15, 11.27, 1.95], [5.11, 10.69, 28.38], [5.11, 3.98, 28.72], [1.02, 9.31, 2.42], [1.02, 2.91, 2.5], [3.06, 0.91, 3.25], [1.01, 11.9, 3.84], [1.01, 5.42, 3.84], [3.05, 9.93, 4.48], [1.0, 8.0, 5.13], [1.0, 1.55, 5.14], [3.04, 6.06, 5.8], [1.0, 10.57, 6.42], [1.0, 4.13, 6.45], [3.03, 2.18, 7.08], [0.99, 0.24, 7.71], [0.99, 6.69, 7.72], [3.03, 11.21, 8.35], [0.99, 9.26, 9.03], [0.98, 2.81, 9.04], [3.03, 7.32, 9.72], [0.96, 11.87, 10.26], [0.99, 5.41, 10.32], [3.03, 3.39, 11.0], [0.98, 1.48, 11.66], [0.98, 7.94, 11.68], [2.99, 12.58, 12.17], [0.98, 3.98, 12.69], [0.92, 10.46, 12.61], [0.95, 0.12, 14.18], [1.03, 6.7, 14.19], [1.03, 4.24, 15.24], [-0.4, 11.02, 14.66], [3.08, 6.22, 15.81], [3.23, 12.95, 16.26], [1.08, 8.38, 16.28], [3.1, 3.67, 17.07], [3.12, 10.05, 17.09], [1.05, 11.96, 17.66], [3.11, 1.1, 18.53], [3.1, 7.53, 18.39], [1.06, 3.04, 19.16], [3.1, 4.96, 19.76], [3.11, 11.39, 19.7], [1.05, 6.88, 20.39], [3.1, 2.36, 21.08], [3.1, 8.8, 21.03], [1.06, 10.74, 21.68], [3.09, 12.67, 22.32], [3.09, 6.24, 22.34], [1.05, 1.7, 22.98], [3.09, 3.66, 23.65], [3.09, 10.09, 23.64], [1.04, 5.59, 24.34], [3.08, 1.03, 24.89], [3.08, 7.48, 24.95], [1.03, 9.49, 25.59], [3.08, 11.41, 26.23], [3.08, 4.87, 26.35], [1.02, 0.45, 26.9], [5.1, 9.31, 2.43], [5.1, 2.91, 2.5], [7.14, 0.91, 3.25], [5.1, 11.9, 3.84], [5.1, 5.42, 3.84], [7.14, 9.93, 4.48], [5.09, 8.0, 5.14], [5.09, 1.55, 5.14], [7.13, 6.06, 5.8], [5.08, 10.57, 6.42], [5.08, 4.13, 6.45], [7.12, 2.18, 7.08], [5.07, 0.24, 7.71], [5.08, 6.69, 7.72], [7.11, 11.22, 8.35], [5.06, 9.25, 9.02], [5.07, 2.81, 9.04], [7.11, 7.31, 9.7], [5.06, 11.88, 10.29], [5.08, 5.4, 10.33], [7.11, 3.39, 10.99], [5.04, 1.51, 11.62], [5.08, 7.95, 11.69], [7.07, 12.53, 12.25], [5.07, 3.99, 12.71], [5.06, 10.62, 12.84], [4.97, 0.3, 14.06], [5.12, 6.56, 14.17], [5.14, 4.16, 15.27], [5.2, 10.57, 15.46], [7.18, 6.24, 15.82], [7.08, 12.97, 16.03], [5.15, 8.09, 16.42], [7.18, 3.67, 17.07], [7.21, 10.01, 17.1], [5.21, 12.07, 17.86], [7.2, 1.16, 18.58], [7.19, 7.51, 18.41], [5.14, 3.02, 19.14], [7.18, 4.95, 19.76], [7.2, 11.38, 19.74], [5.14, 6.88, 20.4], [7.18, 2.37, 21.09], [7.18, 8.8, 21.04], [5.14, 10.74, 21.68], [7.19, 12.67, 22.33], [7.17, 6.24, 22.33], [5.13, 1.7, 22.97], [7.17, 3.66, 23.65], [7.17, 10.1, 23.64], [5.12, 5.59, 24.34], [7.17, 1.04, 24.89], [7.17, 7.48, 24.94], [5.12, 9.5, 25.59], [7.16, 11.41, 26.23], [7.16, 4.87, 26.35], [5.11, 0.45, 26.9], [3.06, 7.35, 3.21], [3.05, 3.5, 4.52], [3.04, 12.52, 5.77], [3.04, 8.63, 7.09], [3.03, 4.75, 8.4], [3.02, 0.88, 9.62], [3.04, 9.94, 10.93], [3.03, 5.93, 12.32], [2.97, 2.25, 13.82], [3.22, 8.58, 14.03], [1.07, 1.83, 16.66], [1.06, 5.59, 17.81], [1.05, 9.43, 19.08], [1.07, 0.42, 20.43], [1.05, 4.31, 21.72], [1.04, 8.16, 23.0], [1.04, 12.04, 24.26], [1.03, 2.98, 25.5], [1.03, 6.91, 26.95], [7.14, 7.35, 3.21], [7.14, 3.5, 4.52], [7.13, 12.52, 5.78], [7.12, 8.63, 7.09], [7.12, 4.75, 8.4], [7.11, 0.87, 9.64], [7.06, 9.91, 10.88], [7.14, 5.92, 12.31], [7.11, 2.19, 13.82], [7.07, 8.58, 13.98], [5.15, 1.73, 16.62], [5.14, 5.56, 17.82], [5.16, 9.44, 19.08], [5.15, 0.4, 20.38], [5.13, 4.31, 21.72], [5.13, 8.16, 23.0], [5.13, 12.04, 24.26], [5.12, 2.98, 25.5], [5.11, 6.91, 26.95], [2.64, 11.18, 14.51]]}, "notes_on_the_results": {"doubts": ["For the Sc interstitial, at the boundary: its lowest form has an atom on another element's site, and might come apart.", "For the Sc interstitial, at the boundary: its route along [001] passes a form with an atom on another element's site, and such routes weren't sought systematically.", "For the Sc interstitial, at the boundary: its route along [1-30] passes a form with an atom on another element's site, and such routes weren't sought systematically.", "For the Sc interstitial, in the perfect crystal: its lowest form has an atom on another element's site, and might come apart.", "For the Sc interstitial, in the perfect crystal: its route in any direction passes a form with an atom on another element's site, and such routes weren't sought systematically."]}, "run_times": ["search for forms and paths on the learned potential PET-MAD (177 atoms): 10,207 s on 16 vCPUs (AMD EPYC).", "r²SCAN relaxations of forms, paths and saddles in the DFT code, 46 runs (109 to 177 atoms): 81 to 4,208 s each on 8 vCPUs (AMD EPYC, Intel Xeon).", "search for forms and paths on the learned potential PET-MAD, 13 runs (109 to 177 atoms): 2 to 4,268 s each on 8 vCPUs (AMD EPYC, Intel Xeon).", "r²SCAN single point, with a search for lower electronic states, in the DFT code, 19 runs (177 atoms): 393 to 2,207 s each on 16 vCPUs (AMD EPYC, Intel Xeon).", "PBEsol stresses of the perfect crystal, for its lattice, in the DFT code (4 atoms): 5 s on 16 vCPUs (AMD EPYC).", "PBEsol single point, with a search for lower electronic states, in the DFT code, 3 runs (177 atoms): 262 to 778 s each on 16 vCPUs (Intel Xeon).", "RPBE stresses of the perfect crystal, for its lattice, in the DFT code (4 atoms): 5 s on 16 vCPUs (AMD EPYC).", "RPBE single point, with a search for lower electronic states, in the DFT code, 3 runs (177 atoms): 439 to 668 s each on 16 vCPUs (AMD EPYC, Intel Xeon).", "r²SCAN single point, with a search for lower electronic states, in the DFT code (176 atoms): 34 s on one H200.", "PBEsol single point, with a search for lower electronic states, in the DFT code (176 atoms): 22 s on one H200.", "RPBE single point, with a search for lower electronic states, in the DFT code (176 atoms): 19 s on one H200.", "r²SCAN single point, with a search for lower electronic states, in the DFT code, 11 runs (108 to 109 atoms): 149 to 804 s each on 8 vCPUs (AMD EPYC, Intel Xeon).", "PBEsol single point, with a search for lower electronic states, in the DFT code, 3 runs (108 to 109 atoms): 85 to 139 s each on 8 vCPUs (AMD EPYC, Intel Xeon).", "RPBE single point, with a search for lower electronic states, in the DFT code, 3 runs (108 to 109 atoms): 95 to 121 s each on 8 vCPUs (AMD EPYC)."]}